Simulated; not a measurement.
{"property": "nucleation of a metal on a surface: a small cluster, flat against heaped", "metal": "W", "atoms": 4, "substrate": "bare β-Mo₂N(001)", "series": ["W clusters on bare β-Mo₂N(001), by the number of atoms", "Clusters of 4 atoms on bare β-Mo₂N(001), by the metal", "Clusters of 4 W atoms, by the substrate"], "slab": "The slab was cut from the bulk crystal, with 4 atomic layers. The lowest 2 are held at the bulk's places. Its cell has 96 atoms. In r²SCAN+rVV10 this slab is slightly lower with weak magnetic moments, which may be an artefact of the functional.", "method": "Plane-wave PAW DFT, with a dipole correction, a 3×3 k-mesh and 0.15 eV of Gaussian smearing, from which the energies are extrapolated to none. PBEsol (cutoff 510 eV) chose the structures. r²SCAN+rVV10 (510 eV) and RPBE (510 eV) relaxed those again wherever they give a value, with no wider search. All are on r²SCAN+rVV10's lattice. In the DFT code each final energy had a search for lower electronic states with collinear spins, which doesn't try every magnetic order. There is no spin–orbit, zero-point or thermal term, and no vibrations were calculated. The free atom is in each method's lowest state, which needn't be the real atom's.", "search": "The learned potentials PET-MAD-S v1.6.0 and PET-OMat-S v1.0.0 (with D3) and a third one relaxed 470 random, grown and altered starts, and any that split or came within 4.3 Å of its periodic image was dropped. PBEsol at 450 eV on a 2×2 k-mesh shifted off Γ began to relax 20 of their low structures, and went on with 7, of which 3 had the full settings. A potential also chose some of the relaxations' steps, but every structure here ends on DFT's own forces (at most 0.06 eV/Å, or 0.08 in the other relaxed methods).", "definitions": "A cluster is heaped if an atom sits on top of others, or stands over 1.2 Å above one and clearly further from the slab, so an upright one counts. Any other is called flat, and can be tilted, puckered or even three-dimensional. Either may be a saddle. One under which a bond of the slab has parted counts apart, as reacted. Reactions, alloying and defects weren't searched for. But for their difference, the energies are of the lower of flat and heaped, and a positive binding is a gain.", "known_errors": "This method missed our own marks against measurements. In r²SCAN+rVV10, dimers' binding on metals had a median error of 47% (0.09 eV; always guessing the measured median gives 34%), too strong in 6 of 14, with the right sign in 10 of 11 changes over 0.1 eV. Lone atoms' binding, nearly all on metals, had a median error of 26% (0.53 eV; always guessing the measured median gives 15%), too strong in 21 of 26, with the right sign in 48 of 62 changes over 0.1 eV. Whether the flat cluster of six is the lower gave the observed wetting in 50 of 59 pairs, and wrongly said 'wets' in 9 and 'does not wet' in 0, while guessing that metals alone are wetted gets 50. No nitride, silica or passivated face was among these. A search of twice the effort from another seed, on 25 random pairs of this sort, ended over 0.1 eV lower for 8 of 129 structures and as much higher for 1 (by at most 1.2 eV, or 11% of that one's binding against free atoms). It found 6 forms that the first hadn't, and missed 3. With a denser mesh (and a metal one layer thicker) or a wider sheet, the binding per atom of 12 clusters of four against free atoms moved by at most 0.09 eV (2%). Heaped less flat moved by at most 0.11 eV (10% of its mean size), but for one case whose new search missed the lowest heap, by 2.0 eV.", "doubts": ["Some of these results are doubtful; see the notes after them."], "energies_eV": {"heaped less flat, for the whole cluster (positive if flat is lower)": {"PBEsol": 1.72, "r²SCAN+rVV10": 1.59, "RPBE": 1.21}, "binding per atom, against lone adatoms": {"PBEsol": 0.85, "r²SCAN+rVV10": 0.96, "RPBE": 0.97}, "binding of the last atom, against a lone adatom": {"PBEsol": 1.7, "r²SCAN+rVV10": 1.78, "RPBE": 1.94}, "energy per atom over the bulk metal": {"PBEsol": 1.93, "r²SCAN+rVV10": 2.07, "RPBE": 1.98}, "binding per atom, against free atoms": {"PBEsol": 7.21, "r²SCAN+rVV10": 6.28, "RPBE": 5.68}, "binding against two clusters, of 2 and 2 atoms": {"PBEsol": 2.45, "r²SCAN+rVV10": 2.48, "RPBE": 2.48}}, "agreement_on_the_sign": {"heaped less flat, for the whole cluster (positive if flat is lower)": "all 3 methods agree", "binding per atom, against lone adatoms": "all 3 methods agree"}, "reacted_over_the_lowest_intact_in_PBEsol_eV": -0.61, "structures_in_PBEsol": {"surface_cell_ang": [[12.01, 0.0], [0.0, 12.01]], "flat": {"shape": "planar", "raised_atoms": 0, "distances_between_neighbours_ang": [2.46, 2.46, 2.46, 2.46, 2.89], "each_atom's_nearest_in_the_slab_ang": ["Mo 2.67, Mo 2.67, Mo 2.69, Mo 2.85", "N 2.06", "Mo 2.67, Mo 2.67, Mo 2.69, Mo 2.85", "N 2.05"], "heights_over_the_clean_slab's_highest_atom_but_H_ang": [1.4, 1.76, 1.4, 1.76], "largest_move_of_a_slab_atom_but_H_ang": 0.18, "bader_charge_e": 0.39, "atoms'_Hirshfeld_moments_muB": [0.0, 0.0, 0.0, 0.0], "moment_of_the_cell_muB": 0.0, "work_function_eV": 4.25, "binding_within_the_cluster_lifted_off_and_frozen_eV": 15.75, "binding_of_that_frozen_cluster_to_the_slab_eV": 13.11, "distance_to_its_periodic_image_ang": 9.6, "atoms_from_its_middle_ang": ["W -1.38 -1.38 -0.18", "W 1.02 -1.02 0.18", "W 1.38 1.38 -0.18", "W -1.02 1.02 0.18"], "nearest_slab_atoms_ang": ["N -1.58 1.58 -1.72", "N 1.58 -1.58 -1.72", "Mo 0.00 0.00 -2.03", "Mo -3.04 -0.09 -1.81", "Mo 0.09 3.04 -1.81", "Mo -0.09 -3.04 -1.81", "Mo 3.04 0.09 -1.81", "Mo -3.00 -3.00 -1.88", "Mo 3.00 3.00 -1.88"]}, "heaped": {"shape": "three-dimensional", "raised_atoms": 1, "distances_between_neighbours_ang": [2.45, 2.46, 2.47, 2.54, 2.58, 3.04], "each_atom's_nearest_in_the_slab_ang": ["Mo 2.47, Mo 2.76, Mo 2.83", "Mo 2.49, Mo 2.73, Mo 2.80", "Mo 3.87", "N 2.03"], "heights_over_the_clean_slab's_highest_atom_but_H_ang": [1.52, 1.49, 3.4, 1.59], "largest_move_of_a_slab_atom_but_H_ang": 0.45, "bader_charge_e": 0.3, "atoms'_Hirshfeld_moments_muB": [0.0, 0.0, 0.0, 0.0], "moment_of_the_cell_muB": 0.0, "work_function_eV": 3.96, "binding_within_the_cluster_lifted_off_and_frozen_eV": 15.73, "binding_of_that_frozen_cluster_to_the_slab_eV": 11.39, "distance_to_its_periodic_image_ang": 9.5, "atoms_from_its_middle_ang": ["W -1.50 -0.64 -0.48", "W 0.64 1.51 -0.51", "W -0.15 0.18 1.40", "W 1.01 -1.04 -0.41"], "nearest_slab_atoms_ang": ["N 1.06 -1.11 -2.44", "Mo -0.46 0.42 -2.45", "Mo 2.58 0.58 -2.19", "Mo -0.62 -2.62 -2.20", "Mo -0.47 3.40 -2.24", "Mo -3.44 0.42 -2.24", "Mo 2.55 -2.60 -2.36", "Mo 2.44 3.41 -2.28", "Mo -3.45 -2.49 -2.28", "N -2.13 2.08 -2.13"]}, "reacted": {"shape": "planar", "distances_between_neighbours_ang": [2.48, 2.51, 2.58, 2.62, 3.25], "each_atom's_nearest_in_the_slab_ang": ["Mo 2.59, Mo 2.61, Mo 2.65, Mo 2.70", "Mo 2.54, Mo 2.57, Mo 2.71, Mo 2.79", "N 1.93", "N 1.99"], "heights_over_the_clean_slab's_highest_atom_but_H_ang": [1.17, 1.2, 1.38, 1.62], "slab_bonds_parted": {"Mo–N": 3}, "largest_move_of_a_slab_atom_but_H_ang": 1.92, "bader_charge_e": 0.41, "atoms'_Hirshfeld_moments_muB": [0.0, 0.0, 0.0, 0.0], "moment_of_the_cell_muB": 0.0, "work_function_eV": 4.24, "distance_to_its_periodic_image_ang": 9.4, "atoms_from_its_middle_ang": ["W -1.38 -1.36 -0.17", "W 1.30 1.43 -0.14", "W 1.22 -1.14 0.04", "W -1.15 1.07 0.28"], "nearest_slab_atoms_ang": ["N 3.09 -1.55 -0.26", "N -1.69 1.75 -1.51", "Mo 0.11 -0.01 -1.91", "Mo 0.08 3.13 -1.58", "Mo -0.03 -3.07 -1.59", "Mo -3.08 0.02 -1.59", "Mo -3.02 -2.93 -1.63", "Mo 3.18 0.10 -1.56", "Mo 3.00 3.06 -1.63", "Mo 3.09 -2.89 -1.60", "Mo -1.59 -1.54 -3.40", "Mo 1.63 1.69 -3.40", "N -1.55 -4.53 -1.38"]}}, "lone_adatom": {"binding_against_the_free_atom_eV": {"PBEsol": 6.37, "r²SCAN+rVV10": 5.32, "RPBE": 4.71}, "in_PBEsol": {"each_atom's_nearest_in_the_slab_ang": ["Mo 2.49, Mo 2.49, Mo 2.52, Mo 2.52"], "heights_over_the_clean_slab's_highest_atom_but_H_ang": [1.06], "largest_move_of_a_slab_atom_but_H_ang": 0.12, "bader_charge_e": -0.15, "atoms'_Hirshfeld_moments_muB": [0.0], "moment_of_the_cell_muB": 0.0, "work_function_eV": 3.85}}, "free_atom's_unpaired_electrons": {"PBEsol": 6.0, "r²SCAN+rVV10": 6.0, "RPBE": 6.0}, "bulk_metal_cohesive_energy_eV": {"PBEsol": 9.14, "r²SCAN+rVV10": 8.35, "RPBE": 7.66}, "clean_slab_in_PBEsol": {"work_function_eV": 3.91}, "other_runs": "Those of the lone adatom, the clean slab and the other references are in this pair's record of two atoms, and each smaller cluster's in its own.", "notes_on_the_results": {"doubts": ["With 1, 2, 3 and 4 W a reacted structure lies lower in PBEsol, so the intact ones that the energies use are only metastable.", "The clean slab is magnetic in r²SCAN+rVV10, which may be an artefact, and the energies there include whatever of that magnetism the metal quenches."]}, "run_times": ["relaxations with a learned potential, and not DFT, 5 runs (100 atoms): 1 to 17 s each on one shared H100.", "search for a cluster's structures on the learned potential PET-MAD-S v1.6.0 (100 atoms): 515 s on 8 vCPUs (AMD EPYC).", "search for a cluster's structures on the learned potential PET-OMat-S v1.0.0 (100 atoms): 500 s on 8 vCPUs (AMD EPYC).", "PBEsol points of a first look at a cluster, in the DFT code, 8 runs (100 atoms): 124 to 487 s each on 16 vCPUs (AMD EPYC, AMD EPYC 9755, Intel Xeon, Intel Xeon Platinum 8488C).", "PBEsol points of a first look at a cluster (first steps chosen on PET-OMat-S v1.0.0, corrected to them), in the DFT code, 5 runs (100 atoms): 173 to 438 s each on 16 vCPUs (AMD EPYC, Intel Xeon).", "PBEsol points of a first look at a cluster (first steps chosen on PET-MAD-S v1.6.0, corrected to them), in the DFT code, 7 runs (100 atoms): 176 to 396 s each on 16 vCPUs (AMD EPYC, Intel Xeon, Intel Xeon 6975P-C).", "PBEsol points that relax a cluster (first steps chosen on PET-OMat-S v1.0.0, corrected to them), in the DFT code (100 atoms): 194 s on 8 vCPUs (Intel Xeon).", "PBEsol points that relax a cluster (first steps chosen on PET-MAD-S v1.6.0, corrected to them), in the DFT code, 4 runs (100 atoms): 215 to 1,114 s each on 8 vCPUs (Intel Xeon).", "PBEsol points that relax a cluster, in the DFT code, 2 runs (100 atoms): 90 to 127 s each on 8 vCPUs (AMD EPYC).", "PBEsol points that relax a cluster, with the search for lower states (first steps chosen on PET-OMat-S v1.0.0, corrected to them), in the DFT code (100 atoms): 1,416 s on 32 vCPUs (Intel Xeon).", "PBEsol points that relax a cluster, with the search for lower states (first steps chosen on PET-MAD-S v1.6.0, corrected to them), in the DFT code, 2 runs (100 atoms): 680 to 1,037 s each on 32 vCPUs (AMD EPYC 9755, Intel Xeon).", "r²SCAN+rVV10 points that relax a cluster, with the search for lower states (first steps chosen on PET-OMat-S v1.0.0, corrected to them), in the DFT code (100 atoms): 1,254 s on 32 vCPUs (Intel Xeon).", "RPBE points that relax a cluster, with the search for lower states (first steps chosen on PET-OMat-S v1.0.0, corrected to them), in the DFT code (100 atoms): 1,329 s on 32 vCPUs (AMD EPYC 9755).", "PBEsol single points of a cluster lifted off its slab, with the search for lower states, in the DFT code, 2 runs (4 atoms): 62 to 80 s each on 8 vCPUs (AMD EPYC 9755, Intel Xeon).", "r²SCAN+rVV10 points that relax a cluster, with the search for lower states (first steps chosen on PET-MAD-S v1.6.0, corrected to them), in the DFT code (100 atoms): 1,986 s on 32 vCPUs (AMD EPYC 9755).", "RPBE points that relax a cluster, with the search for lower states (first steps chosen on PET-MAD-S v1.6.0, corrected to them), in the DFT code (100 atoms): 1,182 s on 32 vCPUs (AMD EPYC 9755)."]}